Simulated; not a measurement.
{"reaction": "MoO(CH3)2Cl2 + Al(CH3)3 → MoO(CH3)3Cl + Al(CH3)2Cl", "what": "Exchange of ligands in the gas: Cl on Mo changes places with CH3 on the Al of Al(CH3)3.", "about": "One reaction of two uncharged molecules in the gas. The first is a precursor for atomic layer or chemical vapour deposition, a fragment of one or the product of its earlier exchanges, and the other a co-reactant, etchant, by-product or radical that it may meet. Such reactions run where doses overlap, and are only analogues of those on a surface. The reaction was listed by rule, so the same pair may react faster in another way, and its molecules may never have been made. Each is taken as a monomer, though some, such as BH3 and many of Al's, dimerise. Formulas show which atoms are joined, and no multiple bonds.", "method": {"program": "PySCF 2.15.1, in Gaussian basis sets with density fitting. Elements beyond Kr have scalar-relativistic core potentials, and lighter ones no relativity.", "search": "The learned potential OrbMol-v2 searched each molecule's shapes, conformers and spins. It sought the path from random guesses with the bonds half made, and by drawing the free molecules together, and followed each saddle down on both sides. Isomers of one complex are taken to interconvert freely.", "structures": "The lowest few forms of each molecule and the lowest path's saddles were relaxed in ωB97X-D3(BJ), in def2-TZVP with def2-SVP on C and H. So were that path's intermediates, and the reactants' complex and the deepest one where the potential binds them by over 34 kJ/mol, in one whole spin. That functional also gave the harmonic vibrations (by finite differences), the dipoles, the Mayer bond orders and the Hirshfeld charges, whose free atoms are spherical, spin-restricted Hartree–Fock ones. A structure that is marked as repeated is ωB97X-V's instead, as are its vibrations.", "energies": "Single points on those structures in def2-TZVPD, with no counterpoise correction. ωB97M-V is the main method, and each molecule has the spin that is lowest in it. Open shells are unrestricted, and so is a singlet saddle, pair's complex or molecule with a partly filled d shell, where ωB97X-D3(BJ) finds that lower. Those states were tested for stability only in that functional, from which the others start. The d⁰ molecules of Cr, Ru and Os were tested too, unless a doubt says otherwise, but are taken as open shells only where all four functionals prefer that by 8 kJ/mol or more, since exact exchange favours it. Other singlet molecules are restricted and untested. r²SCAN has no exact exchange, and usually puts barriers too low. Spin–orbit coupling is left out, but for the levels of free O, OH and halogen atoms, which are from separate first-order PBE0 runs in our DFT code.", "CCSD(T)": "On restricted Hartree–Fock orbitals with a frozen core, in def2-TZVPP, plus MP2's change on going to def2-QZVPP. It isn't extrapolated to a complete basis. Transition metals' outer s and p shells, and the d shells of Ga to Br and In to I, are correlated in these valence bases with no counterpoise correction, which overbinds their saddles and complexes (by up to 26 kJ/mol, or 39%, in a few tests in MP2).", "thermal_terms": "Ideal gases at 1 bar, of rigid rotors with unscaled harmonic vibrations, each in one conformer. The entropy of modes under about 100 cm⁻¹ is damped by Grimme's formula. All the methods share these terms.", "rates": "Transition-state theory from the free reactants over each saddle, with Eckart's tunnelling. That is in series with their meeting, as hard spheres 5 Å across, and with the products' parting, by detailed balance with such a meeting (or for a single product, with its falling apart at kT/h). They're forward rates, in the limit of high pressure, with any complex in a steady state. An error of 10 kJ/mol changes one eightfold at 300 °C. The shared entropies' error can be tenfold too, and isn't in the spread."}, "known_errors": ["Against measurements on small molecules, ωB97M-V missed three of our five marks. Its reaction enthalpies are off by 7 kJ/mol on average (8%) in 27 cases with no transition metal, which passed, and by 20 (24%) in 14 with one, which missed. Its 16 rates of abstraction are off threefold on average, which passed. Its 12 other rates are off twentyfold, and their changes between like cases by 106%, which missed. The worst are its only two of transition metals: Ti(NMe2)4 with NH3 is ten million times too slow, for no known reason, and Fe(CO)4 with H2, which changes spin, 20,000 times too fast. Its 20 activation energies are off by 7 kJ/mol (42%), which missed. In that order CCSD(T), which lacks that Ti case, is off by 6%, 16%, elevenfold, eightfold and 21%. Four more cases have no calculated rate. Nearly all the rates are of silanes and germanes, and none is of Mo, W, Ru, Rh or Ir, nor of an exchange between centres, a silylation, an addition to an oxo or a transfer of O.", "In 47 random cases with a rate, most of them small, a separate search from other random starts gave one over ten times higher in 1 (2%), by 300,000 times, and over ten times lower in 2.", "DFT refines only the potential's lowest saddle for a stage, unless that fails. "], "molecules": {"MoO(CH3)2Cl2": {"spin": "singlet", "reacting_bonds": ["Mo–Cl 2.27 Å, order 1.05"], "charges_e": ["Mo +0.80"], "dipole_D": 2.0, "symmetry_number": 1}, "Al(CH3)3": {"spin": "singlet", "reacting_bonds": ["Al–C 1.96 Å, order 1.05"], "dipole_D": 0.01, "symmetry_number": 6}, "MoO(CH3)3Cl": {"spin": "singlet", "reacting_bonds": ["Mo–C 2.11 Å, order 1.09"], "charges_e": ["Mo +0.78"], "dipole_D": 1.3, "symmetry_number": 1}, "Al(CH3)2Cl": {"spin": "singlet", "reacting_bonds": ["Al–Cl 2.11 Å, order 1.14"], "charges_e": ["Al +0.58"], "dipole_D": 2.18, "symmetry_number": 2}}, "reaction_enthalpy_at_298_K_kJ_mol": {"ωB97M-V": -58.4, "PW6B95-D3(BJ)": -53.6, "PBE0-D3(BJ)": -53.8, "r²SCAN-D4": -50.7, "CCSD(T)": -60.8, "range": "10.1 kJ/mol, 18% of their mean size", "signs": "agree"}, "of_which_zero_point_kJ_mol": 4.2, "reaction_entropy_at_298_K_J_mol_K": -8.2, "ωB97M-V_reaction_free_energy_at_1_bar_kJ_mol": {"100 °C": -55.7, "200 °C": -55.5, "300 °C": -55.3, "400 °C": -55.3}, "paths": [{"whole_spin": "singlet", "tries": 176, "path": "The lowest found. A lower one may exist.", "stages": [{"repeated": "So it was repeated in ωB97X-V, which gave any structure and vibrations here. ", "imaginary_mode_cm-1": "77i", "enthalpy_over_the_free_reactants_at_298_K_kJ_mol": {"ωB97M-V": -28.7, "PW6B95-D3(BJ)": -34.5, "PBE0-D3(BJ)": -31.0, "r²SCAN-D4": -30.9, "range": "5.8 kJ/mol, 19% of their mean size", "signs": "agree"}, "of_which_zero_point_kJ_mol": 7.3, "entropy_at_298_K_J_mol_K": -205.2, "parting": ["Mo–Cl 2.39 Å, order 0.80", "Al–C 2.02 Å, order 0.83"], "forming": ["Mo–C 2.87 Å, order 0.28", "Al–Cl 2.42 Å, order 0.37"], "charge_on_the_first_reactants_atoms_e": 0.19, "structure_Å": "Mo 0.00 0.00 0.00; C 1.26 -0.94 -1.50; H 2.11 -1.37 -0.94; H 0.80 -1.72 -2.11; H 1.64 -0.14 -2.15; C -0.74 -2.00 -0.33; H -1.62 -1.98 0.34; H -0.05 -2.78 0.01; H -1.06 -2.16 -1.36; Cl 1.96 1.37 -0.04; Cl 0.06 -0.74 2.18; O -1.22 0.59 -0.93; Al 0.87 2.91 1.47; C 1.11 4.61 0.52; H 0.68 4.58 -0.50; H 0.60 5.43 1.05; H 2.17 4.89 0.43; C -1.05 2.31 1.34; H -1.57 1.39 1.63; H -1.57 2.75 0.47; H -1.27 2.98 2.21; C 1.78 2.54 3.17; H 1.70 1.48 3.48; H 2.85 2.79 3.12; H 1.35 3.15 3.98"}]}], "rates": {"°C": [100, 200, 300, 400], "log10_rate_constant_cm3_per_molecule_and_s": {"ωB97M-V": [-13.1, -13.7, -14.0, -14.3], "PW6B95-D3(BJ)": [-12.3, -13.0, -13.5, -13.8], "PBE0-D3(BJ)": [-12.8, -13.4, -13.8, -14.1], "r²SCAN-D4": [-12.8, -13.5, -13.8, -14.1], "range": [0.8, 0.7, 0.5, 0.5]}, "ωB97M-V_log10_chance_per_collision": [-3.6, -4.2, -4.6, -4.9], "ωB97M-V_limited_at_300_°C_by": "a saddle", "ωB97M-V_tunnelling_factor_at_the_highest_saddle": [1.0, 1.0, 1.0, 1.0]}, "doubts": ["Some of these results are doubtful; see the notes after them."], "notes_on_the_results": {"doubts": ["Its highest saddle lies below the free reactants in electronic energy, where transition-state theory overstates the rate. No barrier was sought on the way into the complex before it."]}, "run_times": ["search over shapes, conformers and spins, with the learned potential OrbMol-v2, 4 runs (10 to 15 atoms): 26 to 50 s each on 4 vCPUs (AMD EPYC).", "ωB97X-D3(BJ) relaxations and vibrations, and single points in four functionals, in PySCF, 2 runs (12 to 15 atoms): 472 to 551 s each on 8 vCPUs (AMD EPYC).", "ωB97X-D3(BJ) relaxations and vibrations, and single points in four functionals, in PySCF, 2 runs (10 to 13 atoms): 141 to 320 s each on 4 vCPUs (AMD EPYC).", "search for a reaction's path, with the learned potential OrbMol-v2, 2 runs (25 atoms): 1,389 to 1,457 s each on 16 vCPUs (AMD EPYC).", "ωB97X-D3(BJ) saddle search and vibrations, and single points in four functionals, in PySCF (25 atoms): 16,722 s on 16 vCPUs (AMD EPYC).", "ωB97X-V saddle search and vibrations, and single points in four functionals, in PySCF (25 atoms): 4,015 s on 32 vCPUs (AMD EPYC).", "ωB97X-D3(BJ) relaxation of a complex, its vibrations, and single points in four functionals, in PySCF, 2 runs (25 atoms): 2,828 to 3,091 s each on 16 vCPUs (AMD EPYC, Intel Xeon).", "ωB97X-V relaxation of a complex, its vibrations, and single points in four functionals, in PySCF (25 atoms): 4,527 s on 32 vCPUs (AMD EPYC).", "CCSD(T) in a triple-zeta basis, and MP2 in that and a quadruple-zeta one, in PySCF, 2 runs (12 to 15 atoms): 2,460 to 3,884 s each on 16 vCPUs (AMD EPYC).", "CCSD(T) in a triple-zeta basis, and MP2 in that and a quadruple-zeta one, in PySCF, 2 runs (10 to 13 atoms): 167 to 398 s each on 8 vCPUs (AMD EPYC)."]}